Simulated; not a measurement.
{"series": "Adsorption of ZrCp(NMe2)3 on monoclinic HfO₂(-111)", "what_changes": "how the surface is ended", "about": "These values are gathered from the members' own records, and the series may have further members that aren't given here. A pair of members is compared in the methods that have both. The methods disagree on it if two put it in opposite orders, each by more than any stated margin, and it's otherwise too close to tell if one is within that margin. Signs are counted likewise. A percentage is null where the mean size is within the margin. Agreement between methods doesn't show that they're right.", "quantities": [{"quantity": "adsorption energy, in eV", "methods_and_checks": ["Plane-wave PAW DFT, with one adsorbate in a periodic slab's cell. A learned potential proposed the poses, r²SCAN+rVV10 relaxed the best, and the other functionals took its lowest structure, which they relaxed again on metals and left as it was elsewhere, so another form may be lower in them. Each value is for the lowest structure found in which the adsorbate stays whole, counted from the clean slab and the free adsorbate, and is negative for binding. A member that reacted in every start, or in effect in its lowest structure, is missing. Reactions weren't searched for and no barrier was calculated, so a member with no remark on a lower product may be only metastable too. Members can also differ in their cell, as each one's coverage shows, and unlike surfaces in their slab's thickness and in how fully they're ended."], "members": [{"member": "bare monoclinic HfO₂(-111)", "note": "0.8 per nm²; Zr bonded to the surface's O at 2.20 Å; its class is unchecked against measurements", "r²SCAN+rVV10": -3.16, "rev-vdW-DF2": -2.45, "RPBE-D3": -2.29, "HSE06-D3": -3.3, "ωB97M-V": -3.52}, {"member": "chlorinated monoclinic HfO₂(-111), with 2.3 terminal Cl and 6.9 bridging Cl per nm²", "note": "0.8 per nm²; no bond to the surface; its class is unchecked against measurements", "r²SCAN+rVV10": -0.73, "rev-vdW-DF2": -0.64, "RPBE-D3": -0.73, "HSE06-D3": -0.91, "ωB97M-V": -0.85}, {"member": "fluorinated monoclinic HfO₂(-111), with 18.3 F per nm²", "note": "0.8 per nm²; N bonded to the surface's Hf at 2.15 Å, with 1 Zr–N bond much stretched, with 3 Hf–O and 2 Hf–F bonds of the slab opened; counted from a metastable form of the clean slab; its class is unchecked against measurements; its own record has a doubt", "r²SCAN+rVV10": -1.94, "rev-vdW-DF2": -1.75, "RPBE-D3": -2.06, "HSE06-D3": -2.08, "ωB97M-V": -2.1}, {"member": "hydroxylated monoclinic HfO₂(-111), with 2.3 terminal OH and 2.3 bridging OH per nm²", "note": "0.8 per nm²; N bonded to the surface's Hf at 2.41 Å, hydrogen-bonded; its class is unchecked against measurements", "r²SCAN+rVV10": -1.59, "rev-vdW-DF2": -1.15, "RPBE-D3": -1.33, "HSE06-D3": -1.72, "ωB97M-V": -1.71}, {"member": "hydroxylated monoclinic HfO₂(-111), with 2.3 terminal OH, 2.3 bridging OH and 2.3 H₂O per nm²", "note": "0.8 per nm²; hydrogen-bonded; its class is unchecked against measurements", "r²SCAN+rVV10": -1.05, "rev-vdW-DF2": -0.82, "RPBE-D3": -0.97, "HSE06-D3": -1.16, "ωB97M-V": -1.06}], "agreement": {"margin": 0.05, "all methods": {"on_each_member's_sign": {"agree": 5, "disagree": 0}, "on_each_pair's_order": {"agree": 10, "disagree": 0}}, "rev-vdW-DF2 against r²SCAN+rVV10": {"on_each_member's_sign": {"agree": 5, "disagree": 0}, "on_each_pair's_order": {"agree": 10, "disagree": 0}, "mean_difference": 0.332, "mean_absolute_difference_as_percent_of_the_mean_size": 19.6, "mean_absolute_difference_in_changes_between_members_as_percent_of_their_mean_size": 25.9}, "RPBE-D3 against r²SCAN+rVV10": {"on_each_member's_sign": {"agree": 5, "disagree": 0}, "on_each_pair's_order": {"agree": 10, "disagree": 0}, "mean_difference": 0.218, "mean_absolute_difference_as_percent_of_the_mean_size": 15.7, "mean_absolute_difference_in_changes_between_members_as_percent_of_their_mean_size": 39.0}, "HSE06-D3 against r²SCAN+rVV10": {"on_each_member's_sign": {"agree": 5, "disagree": 0}, "on_each_pair's_order": {"agree": 10, "disagree": 0}, "mean_difference": -0.14, "mean_absolute_difference_as_percent_of_the_mean_size": 8.3, "mean_absolute_difference_in_changes_between_members_as_percent_of_their_mean_size": 2.6}, "ωB97M-V against r²SCAN+rVV10": {"on_each_member's_sign": {"agree": 5, "disagree": 0}, "on_each_pair's_order": {"agree": 10, "disagree": 0}, "mean_difference": -0.154, "mean_absolute_difference_as_percent_of_the_mean_size": 9.1, "mean_absolute_difference_in_changes_between_members_as_percent_of_their_mean_size": 12.9}}}]}